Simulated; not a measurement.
{"formula": "Al3S3I", "space_group": "Pnma", "property": "Bader charges", "method": {"name": "r²SCAN+rVV10, with Bader's analysis of the density", "program": "our DFT code", "known_error": "In our tests on over 100 crystals, our DFT code's and VASP's mean charges of an element differed by 0.01 e in the median, and by about 0.3 e at most, in perchlorates, where our DFT code's match a calculation with all the electrons."}, "notes": ["A Bader charge is not an oxidation state: in a salt it's usually smaller, and in an alloy it also counts how the atoms share the space.", "Our own script averages the atoms' charges, and gives any maximum of the density on a bond between two like atoms of a non-metal or metalloid to those atoms.", "The values leave out spin–orbit coupling.", "The remaining notes are on the crystal's structure and ground state.", "The gap in r²SCAN+rVV10 is typically 20 to 30% too narrow, by our tests."], "caution": "Some of these results are doubtful; see the notes after them.", "structure": {"cell": {"a": 10.637, "b": 3.698, "c": 17.923}, "sites": [["Al", "4c", 0.0235, 0.25, 0.1158], ["Al", "4c", 0.197, 0.25, 0.6275], ["Al", "4c", 0.1306, 0.25, 0.9882], ["S", "4c", 0.0987, 0.25, 0.8596], ["S", "4c", 0.234, 0.25, 0.5025], ["S", "4c", 0.2085, 0.25, 0.1828], ["I", "4c", 0.4692, 0.25, 0.8447]], "relaxed_in": "r²SCAN+rVV10", "starting_structure": "a guess, made by putting other elements into a known structure and scaling its cell"}, "values": {"mean_charges_e": {"Al": null, "S": -1.59, "I": -0.71}, "mean_basin_volumes_Å3": {"Al": 6.9, "S": 33.8, "I": 48.3}, "electrons_outside_the_atoms_per_formula_unit": null}, "ground_state": {"method": "r²SCAN+rVV10", "program": "our DFT code", "energy_above_hull_meV_per_atom": 67, "magnetic_order": "none"}, "notes_on_the_results": {"notes": ["The density has maxima away from the nuclei, whose 0.72 electrons per formula unit belong to no atom.", "Some are so faint that a small change of the density could remove them. Al has +2.06 e with them and about +1.82 without, so its charge is not settled.", "The basins leave out 3% of the cell, where the density is under 0.001 electrons per bohr³ or belongs to no atom.", "The remaining notes are on the crystal's structure and ground state.", "The crystal's relaxation moved far from the starting structure."]}, "run_times": {"this_property": ["Our DFT code, r²SCAN+rVV10 single point with Bader charges (28 atoms, 60 k-points): 27 s on 16 vCPUs (Intel Xeon)."]}}